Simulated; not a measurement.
{"series": "Adsorption of RuO4 on rutile TiO₂(110)", "what_changes": "how the surface is ended", "about": "These values are gathered from the members' own records, and the series may have further members that aren't given here. A pair of members is compared in the methods that have both. The methods disagree on it if two put it in opposite orders, each by more than any stated margin, and it's otherwise too close to tell if one is within that margin. Signs are counted likewise. A percentage is null where the mean size is within the margin. Agreement between methods doesn't show that they're right.", "quantities": [{"quantity": "adsorption energy, in eV", "methods_and_checks": ["Plane-wave PAW DFT, with one adsorbate in a periodic slab's cell. A learned potential proposed the poses, r²SCAN+rVV10 relaxed the best, and the other functionals took its lowest structure, which they relaxed again on metals and left as it was elsewhere, so another form may be lower in them. Each value is for the lowest structure found in which the adsorbate stays whole, counted from the clean slab and the free adsorbate, and is negative for binding. A member that reacted in every start, or in effect in its lowest structure, is missing. Reactions weren't searched for and no barrier was calculated, so a member with no remark on a lower product may be only metastable too. Members can also differ in their cell, as each one's coverage shows, and unlike surfaces in their slab's thickness and in how fully they're ended."], "members": [{"member": "bare rutile TiO₂(110)", "note": "0.9 per nm²; O bonded to the surface's Ti at 2.35 Å; its class is unchecked against measurements", "r²SCAN+rVV10": -1.05, "rev-vdW-DF2": -0.78, "RPBE-D3": -0.89, "HSE06-D3": -1.03, "ωB97M-V": -0.95}, {"member": "chlorinated rutile TiO₂(110), with 2.6 terminal Cl and 2.6 bridging Cl per nm²", "note": "0.9 per nm²; O bonded to the surface's Ti at 2.28 Å; its class is unchecked against measurements", "r²SCAN+rVV10": -1.19, "rev-vdW-DF2": -0.89, "RPBE-D3": -0.94, "HSE06-D3": -1.15, "ωB97M-V": -1.07}, {"member": "fluorinated rutile TiO₂(110), with 5.2 terminal F and 5.2 bridging F per nm²", "note": "0.9 per nm²; no bond to the surface; counted from a metastable form of the clean slab; its class is unchecked against measurements", "r²SCAN+rVV10": -0.38, "rev-vdW-DF2": -0.23, "RPBE-D3": -0.34, "HSE06-D3": -0.45, "ωB97M-V": -0.36}], "agreement": {"margin": 0.05, "all methods": {"on_each_member's_sign": {"agree": 3, "disagree": 0}, "on_each_pair's_order": {"agree": 2, "disagree": 0, "too_close_to_tell": 1}}, "rev-vdW-DF2 against r²SCAN+rVV10": {"on_each_member's_sign": {"agree": 3, "disagree": 0}, "on_each_pair's_order": {"agree": 3, "disagree": 0}, "mean_difference": 0.24, "mean_absolute_difference_as_percent_of_the_mean_size": 27.5, "mean_absolute_difference_in_changes_between_members_as_percent_of_their_mean_size": 18.5}, "RPBE-D3 against r²SCAN+rVV10": {"on_each_member's_sign": {"agree": 3, "disagree": 0}, "on_each_pair's_order": {"agree": 2, "disagree": 0, "too_close_to_tell": 1}, "mean_difference": 0.15, "mean_absolute_difference_as_percent_of_the_mean_size": 17.2, "mean_absolute_difference_in_changes_between_members_as_percent_of_their_mean_size": 25.9}, "HSE06-D3 against r²SCAN+rVV10": {"on_each_member's_sign": {"agree": 3, "disagree": 0}, "on_each_pair's_order": {"agree": 3, "disagree": 0}, "mean_difference": -0.00333, "mean_absolute_difference_as_percent_of_the_mean_size": 5.0, "mean_absolute_difference_in_changes_between_members_as_percent_of_their_mean_size": 13.6}, "ωB97M-V against r²SCAN+rVV10": {"on_each_member's_sign": {"agree": 3, "disagree": 0}, "on_each_pair's_order": {"agree": 3, "disagree": 0}, "mean_difference": 0.08, "mean_absolute_difference_as_percent_of_the_mean_size": 9.2, "mean_absolute_difference_in_changes_between_members_as_percent_of_their_mean_size": 12.3}}}]}